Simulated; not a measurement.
{"subject": "Diffusion of Cu's own atoms along the Σ13 (510)[001] symmetric tilt boundary of Cu (fcc)", "series": ["Solutes and the host's own atoms diffusing along the Σ13 (510)[001] symmetric tilt boundary of Cu (fcc), in which the moving element changes", "Diffusion of the host's own atoms along grain boundaries of Cu (fcc), in which the boundary changes", "Diffusion of the host's own atoms along the Σ13 (510)[001] symmetric tilt boundary of metals, in which the host changes"], "method": "Plane-wave PAW r²SCAN, at a cutoff of 450 eV, with no spin–orbit coupling, zero-point energy, tunnelling or entropy. The periodic cell has 204 sites and one defect, 9.1 Å from its images. Its size is fixed, as are the atoms at its second boundary, 12.1 Å away. The perfect crystal's cell has 108 sites, and meshes that are about as dense. A learned potential proposed the defect's forms and the hops between them, some of several atoms at once, within about 4.5 Å of the boundary. An optimiser of ours then relaxed on r²SCAN's forces the forms that might be lowest, and the forms and saddles of the lowest routes, aiming at 0.03 eV/Å, on 4 k-points and with a Gaussian smearing of 0.25 eV. Those runs had no spin. Each relaxed hop was traced from end to end, in steps that move no atom by more than about 1 Å, so a short one may have no points but its ends and its top. No frequencies were calculated. Each energy is a single point on 25 k-points, with a search for lower electronic states, extrapolated from a smearing of 0.15 eV. There the program solves a few k-points and interpolates to the rest, and the search's trials take a coarser mesh. The other methods are such single points on r²SCAN's deciding structures, on 25 k-points, scaled to their own volume of Cu: PBEsol (360 eV, lengths × 0.9964) and RPBE (360 eV, lengths × 1.0269). Lengths, charges and moments are r²SCAN's. A route is a chain of hops that carries the defect on without end, at least partly along the named direction, and its migration barrier is its highest point over that defect's lowest form. An activation energy adds the cost of forming that defect, with the host's atoms taken from or given to the perfect crystal.", "known_errors": "In random cases without a gap, a second search, twice as hard and on another potential, changed the easiest direction's value by 0.03 eV on average (2% of the mean value), and by over 0.1 eV in 4 of 32, and the other direction's by 0.02 eV on average (1% of the mean value), and by over 0.1 eV in 3 of 32. In tests, mostly of metals' grain boundaries, a new search in a cell of about twice the area changed the easiest direction's value by 0.15 eV on average (8% of the mean value), and by over 0.1 eV in 7 of 12, and the other direction's by 0.13 eV on average (6% of the mean value), and by over 0.1 eV in 3 of 11. One ordered boundary or interface at 0 K isn't a real one, which is more disordered and has many routes.", "lab_check": "This sort missed its lab check, of activation energies in metals. Differences between guests in one metal were off by 0.41 eV, or 148% of their measured size. Differences between metals' self-diffusion were off by 0.50 eV, or 54% of their measured size. Most guests' measurements are of the triple product, which includes segregation, and were compared with the route's top over the guest in the perfect crystal. The median of three of our higher-energy boundaries stood for a polycrystal. Each was taken in its easiest direction, though a real polycrystal needs the harder ones too.", "clean_boundary": {"method": "r²SCAN", "crystal": "fcc", "sigma": 13, "disorientation_deg": 22.62, "energy_J_m2": 0.942, "excess_volume_A": 0.22, "work_of_separation_J_m2": 2.78, "roomiest_hole_radius_A": 2.04, "roomiest_hole_radius_in_the_bulk_A": 1.79, "repeat_in_coincidence_cells": 1, "found_by": "A search of 1,031 trials on interatomic potentials, ranked by the learned PET-MAD, varied the grains' slide, the boundary's number of atoms and its repeat, at the crystal's composition. r²SCAN relaxed the lowest candidates, and this is the lowest of those that ended soundly, or the simplest that ties with it. Another form lies within 3% of its energy."}, "doubts": ["Some of these results are doubtful; see the notes after them."], "in_the_perfect_crystal": [{"defect": "the Cu vacancy", "searched": {"PET-MAD": {"starts": 5, "forms": 1, "paths": 1}, "r²SCAN": {"forms": 1, "paths": 1}}, "forms": [{"form": "A", "emptiest_Cu_site_before_it_was_emptied": {"neighbours_A": {"Cu": [2.53, 2.53, 2.53, 2.53, 2.53, 2.53, 2.53, 2.53, 2.53, 2.53, 2.53, 2.53]}, "next_atom_beyond_those_A": 3.58, "Voronoi_volume_A3": 11.4}, "nearest_atom_to_that_site_now_A": 2.5, "over_the_lowest_form_eV": {"r²SCAN": 0.0}}], "formation_energy_eV": {"r²SCAN": 1.16, "PBEsol": 1.26, "RPBE": 1.01}, "main_hops": [{"hop": 1, "between_forms": ["A", "A"], "atoms_that_move_A": [["Cu", 2.47]], "Cu_at_the_top": {"neighbours_A": {"Cu": [2.34, 2.34, 2.34, 2.34, 2.71, 2.72, 2.72, 2.72]}, "next_atom_beyond_those_A": 3.31, "Voronoi_volume_A3": 14.4, "Bader_charge_e": 0.08}, "top_over_its_two_ends_eV": {"r²SCAN": [0.8, 0.8]}, "top_over_the_lowest_form_eV": {"r²SCAN": 0.8}}], "lowest_route_in_any_direction": {"hops_in_a_repeat": 1, "repeat_A": 2.53, "highest_hop": 1, "migration_barrier_eV": {"r²SCAN": 0.8, "PBEsol": 0.81, "RPBE": 0.69}}}, {"defect": "the Cu interstitial", "searched": {"PET-MAD": {"starts": 36, "forms": 2, "paths": 381}, "r²SCAN": {"forms": 1, "paths": 1, "further_tops_looked_at": 4}}, "forms": [{"form": "A", "Cu_atom_farthest_off_a_site": {"neighbours_A": {"Cu": [2.1, 2.23, 2.23, 2.23, 2.23, 2.5, 2.64, 2.64, 2.64, 2.64]}, "next_atom_beyond_those_A": 3.61, "Voronoi_volume_A3": 10.1, "from_the_nearest_Cu_site_A": 1.05, "Bader_charge_e": -0.12}, "host_atoms_well_off_their_sites": 2, "over_the_lowest_form_eV": {"r²SCAN": 0.0}}], "formation_energy_eV": {"r²SCAN": 3.5, "PBEsol": 3.62, "RPBE": 3.05}, "main_hops": [{"hop": 1, "between_forms": ["A", "A"], "atoms_that_move_A": [["Cu", 1.7], ["Cu", 1.7], ["Cu", 1.02], ["Cu", 1.01]], "Cu_at_the_top": {"neighbours_A": {"Cu": [2.13, 2.14, 2.21, 2.21, 2.32, 2.32, 2.59, 2.59]}, "next_atom_beyond_those_A": 3.11, "Voronoi_volume_A3": 10.1, "Bader_charge_e": -0.12}, "top_over_its_two_ends_eV": {"r²SCAN": [0.13, 0.13]}, "top_over_the_lowest_form_eV": {"r²SCAN": 0.13}}], "lowest_route_in_any_direction": {"hops_in_a_repeat": 2, "repeat_A": 7.15, "highest_hop": 1, "migration_barrier_eV": {"r²SCAN": 0.13, "PBEsol": 0.14, "RPBE": 0.12}}}], "at_the_boundary": [{"defect": "the Cu vacancy", "searched": {"PET-MAD": {"starts": 47, "forms": 16, "paths": 42}, "r²SCAN": {"forms": 8, "paths": 5, "further_tops_looked_at": 2}}, "forms": [{"form": "A", "emptiest_Cu_site_before_it_was_emptied": {"height_A": 0.0, "neighbours_A": {"Cu": [2.37, 2.37, 2.37, 2.37, 2.38, 2.38, 2.41, 2.41, 2.51, 2.51]}, "next_atom_beyond_those_A": 3.21, "Voronoi_volume_A3": 10.6}, "nearest_atom_to_that_site_now_A": 2.15, "over_the_lowest_form_eV": {"r²SCAN": 0.0}}, {"form": "B", "emptiest_Cu_site_before_it_was_emptied": {"height_A": 1.16, "neighbours_A": {"Cu": [2.31, 2.36, 2.41, 2.42, 2.42, 2.5, 2.56, 2.56, 2.65, 2.65]}, "next_atom_beyond_those_A": 3.36, "Voronoi_volume_A3": 11.9}, "nearest_atom_to_that_site_now_A": 1.94, "over_the_lowest_form_eV": {"r²SCAN": 0.28}}, {"form": "C", "emptiest_Cu_site_before_it_was_emptied": {"height_A": 1.52, "neighbours_A": {"Cu": [2.37, 2.37, 2.44, 2.44, 2.49, 2.49, 2.56, 2.56, 2.57, 2.63, 2.63]}, "next_atom_beyond_those_A": 3.04, "Voronoi_volume_A3": 11.7}, "nearest_atom_to_that_site_now_A": 1.84, "over_the_lowest_form_eV": {"r²SCAN": 0.32}}, {"form": "D", "emptiest_Cu_site_before_it_was_emptied": {"height_A": 1.52, "neighbours_A": {"Cu": [2.37, 2.37, 2.44, 2.44, 2.49, 2.49, 2.56, 2.56, 2.57, 2.63, 2.63]}, "next_atom_beyond_those_A": 3.04, "Voronoi_volume_A3": 11.7}, "nearest_atom_to_that_site_now_A": 1.58, "host_atoms_well_off_their_sites": 2, "over_the_lowest_form_eV": {"r²SCAN": 0.39}}, {"form": "E", "emptiest_Cu_site_before_it_was_emptied": {"height_A": 2.75, "neighbours_A": {"Cu": [2.42, 2.42, 2.45, 2.49, 2.49, 2.49, 2.54, 2.54, 2.56, 2.62, 2.62]}, "next_atom_beyond_those_A": 3.0, "Voronoi_volume_A3": 11.6}, "nearest_atom_to_that_site_now_A": 1.96, "over_the_lowest_form_eV": {"r²SCAN": 0.53}}, {"form": "F", "emptiest_Cu_site_before_it_was_emptied": {"height_A": 2.24, "neighbours_A": {"Cu": [2.36, 2.42, 2.42, 2.52, 2.54, 2.54, 2.6, 2.6, 2.6, 2.63, 2.92, 2.92]}, "next_atom_beyond_those_A": 3.35, "Voronoi_volume_A3": 12.0}, "nearest_atom_to_that_site_now_A": 2.05, "over_the_lowest_form_eV": {"r²SCAN": 0.62}}, {"form": "G", "emptiest_Cu_site_before_it_was_emptied": {"height_A": 1.77, "neighbours_A": {"Cu": [2.38, 2.44, 2.49, 2.49, 2.51, 2.51, 2.52, 2.52, 2.61, 2.63, 2.63, 2.67]}, "next_atom_beyond_those_A": 3.35, "Voronoi_volume_A3": 11.4}, "nearest_atom_to_that_site_now_A": 2.13, "over_the_lowest_form_eV": {"r²SCAN": 0.7}}, {"form": "H", "emptiest_Cu_site_before_it_was_emptied": {"height_A": 1.9, "neighbours_A": {"Cu": [2.42, 2.42, 2.46, 2.49, 2.49, 2.55, 2.62, 2.62, 2.64, 2.64, 2.65, 2.84]}, "next_atom_beyond_those_A": 3.42, "Voronoi_volume_A3": 11.9}, "nearest_atom_to_that_site_now_A": 2.06, "over_the_lowest_form_eV": {"r²SCAN": 0.7}}], "formation_energy_eV": {"r²SCAN": 0.3, "PBEsol": 0.31, "RPBE": 0.24}, "main_hops": [{"hop": 1, "between_forms": ["A", "A"], "atoms_that_move_A": [["Cu", 2.18], ["Cu", 2.16]], "Cu_at_the_top": {"height_A": 0.27, "neighbours_A": {"Cu": [2.35, 2.36, 2.37, 2.42, 2.44, 2.46, 2.56, 2.56, 2.65, 2.77, 2.8]}, "next_atom_beyond_those_A": 3.5, "Voronoi_volume_A3": 12.0, "Bader_charge_e": -0.02}, "top_over_its_two_ends_eV": {"r²SCAN": [0.32, 0.32]}, "top_over_the_lowest_form_eV": {"r²SCAN": 0.32}}, {"hop": 2, "between_forms": ["B", "A"], "atoms_that_move_A": [["Cu", 2.27]], "Cu_at_the_top": {"height_A": 0.59, "neighbours_A": {"Cu": [2.26, 2.27, 2.28, 2.48, 2.48, 2.52, 2.6]}, "next_atom_beyond_those_A": 3.04, "Voronoi_volume_A3": 13.2, "Bader_charge_e": 0.02}, "top_over_its_two_ends_eV": {"r²SCAN": [0.35, 0.63]}, "top_over_the_lowest_form_eV": {"r²SCAN": 0.63}}, {"hop": 3, "between_forms": ["B", "H"], "atoms_that_move_A": [["Cu", 2.04], ["Cu", 2.02]], "Cu_at_the_top": {"height_A": 1.19, "neighbours_A": {"Cu": [2.35, 2.38, 2.39, 2.61, 2.63, 2.64, 2.65, 2.67, 2.81, 2.81]}, "next_atom_beyond_those_A": 3.28, "Voronoi_volume_A3": 13.5, "Bader_charge_e": 0.01}, "top_over_its_two_ends_eV": {"r²SCAN": [0.46, 0.04]}, "top_over_the_lowest_form_eV": {"r²SCAN": 0.74}}, {"hop": 4, "between_forms": ["A", "G"], "atoms_that_move_A": [["Cu", 2.0]], "Cu_at_the_top": {"height_A": 0.62, "neighbours_A": {"Cu": [2.31, 2.31, 2.35, 2.36, 2.47, 2.64, 2.68, 2.68, 2.73]}, "next_atom_beyond_those_A": 2.96, "Voronoi_volume_A3": 13.1, "Bader_charge_e": 0.03}, "top_over_its_two_ends_eV": {"r²SCAN": [0.8, 0.1]}, "top_over_the_lowest_form_eV": {"r²SCAN": 0.8}}, {"hop": 5, "between_forms": ["G", "H"], "atoms_that_move_A": [["Cu", 2.31]], "Cu_at_the_top": {"height_A": 1.82, "neighbours_A": {"Cu": [2.31, 2.35, 2.4, 2.44, 2.48, 2.62, 2.7, 2.9]}, "next_atom_beyond_those_A": 2.99, "Voronoi_volume_A3": 13.9, "Bader_charge_e": 0.06}, "top_over_its_two_ends_eV": {"r²SCAN": [0.5, 0.49]}, "top_over_the_lowest_form_eV": {"r²SCAN": 1.2}}], "lowest_route_along_[001]": {"hops_in_a_repeat": 1, "repeat_A": {"[001]": 3.58, "[1-50]": 0.0}, "highest_hop": 1, "migration_barrier_eV": {"r²SCAN": 0.32, "PBEsol": 0.34, "RPBE": 0.27}}, "lowest_route_along_[1-50]": {"hops_in_a_repeat": 4, "repeat_A": {"[001]": 3.58, "[1-50]": 9.12}, "highest_hop": 5, "migration_barrier_eV": {"r²SCAN": 1.2, "PBEsol": 1.26, "RPBE": 1.03}}}, {"defect": "the Cu interstitial", "searched": {"PET-MAD": {"starts": 131, "forms": 11, "paths": 43}, "r²SCAN": {"forms": 7, "paths": 3, "further_tops_looked_at": 2}}, "forms": [{"form": "A", "Cu_atom_farthest_off_a_site": {"height_A": 0.03, "neighbours_A": {"Cu": [2.31, 2.35, 2.35, 2.36, 2.36, 2.36, 2.37, 2.53, 2.54, 2.67, 2.72]}, "next_atom_beyond_those_A": 3.65, "Voronoi_volume_A3": 10.5, "from_the_nearest_Cu_site_A": 1.83, "Bader_charge_e": -0.1}, "host_atoms_well_off_their_sites": 1, "over_the_lowest_form_eV": {"r²SCAN": 0.0}}, {"form": "B", "Cu_atom_farthest_off_a_site": {"height_A": 0.53, "neighbours_A": {"Cu": [2.31, 2.33, 2.35, 2.37, 2.43, 2.47, 2.53, 2.7, 2.7, 2.74]}, "next_atom_beyond_those_A": 3.03, "Voronoi_volume_A3": 11.8, "from_the_nearest_Cu_site_A": 1.51, "Bader_charge_e": -0.02}, "host_atoms_well_off_their_sites": 2, "over_the_lowest_form_eV": {"r²SCAN": 0.2}}, {"form": "C", "Cu_atom_farthest_off_a_site": {"height_A": 1.09, "neighbours_A": {"Cu": [2.18, 2.34, 2.35, 2.35, 2.35, 2.45, 2.46, 2.64, 2.64]}, "next_atom_beyond_those_A": 3.13, "Voronoi_volume_A3": 11.4, "from_the_nearest_Cu_site_A": 1.1, "Bader_charge_e": -0.08}, "host_atoms_well_off_their_sites": 2, "over_the_lowest_form_eV": {"r²SCAN": 0.42}}, {"form": "D", "Cu_atom_farthest_off_a_site": {"height_A": 0.27, "neighbours_A": {"Cu": [2.3, 2.34, 2.34, 2.36, 2.44, 2.44, 2.45, 2.46, 2.52, 2.79, 2.93]}, "next_atom_beyond_those_A": 3.3, "Voronoi_volume_A3": 11.0, "from_the_nearest_Cu_site_A": 1.73, "Bader_charge_e": -0.06}, "host_atoms_well_off_their_sites": 2, "over_the_lowest_form_eV": {"r²SCAN": 0.65}}, {"form": "E", "Cu_atom_farthest_off_a_site": {"height_A": 0.45, "neighbours_A": {"Cu": [2.36, 2.36, 2.36, 2.36, 2.41, 2.45, 2.5, 2.51, 2.51, 2.6]}, "next_atom_beyond_those_A": 3.27, "Voronoi_volume_A3": 11.8, "from_the_nearest_Cu_site_A": 1.69, "Bader_charge_e": -0.02}, "host_atoms_well_off_their_sites": 3, "over_the_lowest_form_eV": {"r²SCAN": 0.78}}, {"form": "F", "Cu_atom_farthest_off_a_site": {"height_A": 0.17, "neighbours_A": {"Cu": [2.31, 2.35, 2.36, 2.36, 2.4, 2.4, 2.41, 2.5, 2.6, 2.64, 2.81]}, "next_atom_beyond_those_A": 3.47, "Voronoi_volume_A3": 10.9, "from_the_nearest_Cu_site_A": 1.75, "Bader_charge_e": -0.07}, "host_atoms_well_off_their_sites": 3, "over_the_lowest_form_eV": {"r²SCAN": 0.78}}, {"form": "G", "Cu_atom_farthest_off_a_site": {"height_A": 0.01, "neighbours_A": {"Cu": [2.2, 2.24, 2.33, 2.33, 2.45, 2.46, 2.53]}, "next_atom_beyond_those_A": 2.83, "Voronoi_volume_A3": 12.0, "from_the_nearest_Cu_site_A": 1.12, "Bader_charge_e": -0.07}, "host_atoms_well_off_their_sites": 2, "over_the_lowest_form_eV": {"r²SCAN": 0.9}}], "formation_energy_eV": {"r²SCAN": 0.21, "PBEsol": 0.21, "RPBE": 0.19}, "main_hops": [{"hop": 1, "between_forms": ["A", "B"], "atoms_that_move_A": [["Cu", 1.07]], "Cu_at_the_top": {"height_A": 0.67, "neighbours_A": {"Cu": [2.32, 2.33, 2.33, 2.36, 2.45, 2.5, 2.53, 2.54]}, "next_atom_beyond_those_A": 2.87, "Voronoi_volume_A3": 12.1, "Bader_charge_e": -0.01}, "top": "Its higher end, as no barrier was found between the two.", "top_over_its_two_ends_eV": {"r²SCAN": [0.2, 0.0]}, "top_over_the_lowest_form_eV": {"r²SCAN": 0.2}}, {"hop": 2, "between_forms": ["C", "A"], "atoms_that_move_A": [["Cu", 2.21], ["Cu", 1.03]], "Cu_at_the_top": {"height_A": 0.77, "neighbours_A": {"Cu": [2.18, 2.28, 2.33, 2.33, 2.61, 2.63, 2.63, 2.66, 2.67]}, "next_atom_beyond_those_A": 3.05, "Voronoi_volume_A3": 12.3, "Bader_charge_e": -0.0}, "top_over_its_two_ends_eV": {"r²SCAN": [0.28, 0.69]}, "top_over_the_lowest_form_eV": {"r²SCAN": 0.69}}, {"hop": 3, "between_forms": ["A", "C"], "atoms_that_move_A": [["Cu", 2.47], ["Cu", 2.38], ["Cu", 2.19], ["Cu", 2.12], ["Cu", 1.08]], "Cu_at_the_top": {"height_A": 1.79, "neighbours_A": {"Cu": [2.25, 2.3, 2.34, 2.35, 2.38, 2.52, 2.53, 2.73, 2.8]}, "next_atom_beyond_those_A": 3.0, "Voronoi_volume_A3": 11.8, "Bader_charge_e": -0.01}, "top_over_its_two_ends_eV": {"r²SCAN": [1.7, 1.28]}, "top_over_the_lowest_form_eV": {"r²SCAN": 1.7}}], "lowest_route_along_[001]": {"hops_in_a_repeat": 2, "repeat_A": {"[001]": 3.58, "[1-50]": 0.0}, "highest_hop": 1, "migration_barrier_eV": {"r²SCAN": 0.2, "PBEsol": 0.2, "RPBE": 0.17}}, "lowest_route_along_[1-50]": {"hops_in_a_repeat": 2, "repeat_A": {"[001]": 3.58, "[1-50]": 9.12}, "highest_hop": 3, "migration_barrier_eV": {"r²SCAN": 1.7, "PBEsol": 1.77, "RPBE": 1.46}}}], "result": {"in the perfect crystal": {"carried_in_r²SCAN_by": "the Cu vacancy", "activation_energy_eV": {"r²SCAN": 1.96, "PBEsol": 2.07, "RPBE": 1.69}}, "along [001]": {"carried_in_r²SCAN_by": "the Cu interstitial", "activation_energy_eV": {"r²SCAN": 0.41, "PBEsol": 0.41, "RPBE": 0.36}}, "along [1-50]": {"carried_in_r²SCAN_by": "the Cu vacancy", "activation_energy_eV": {"r²SCAN": 1.5, "PBEsol": 1.57, "RPBE": 1.27}}, "easiest_direction_less_the_perfect_crystal_eV": {"r²SCAN": -1.55, "PBEsol": -1.66, "RPBE": -1.33}, "agreement": "The methods agree on the sign. In r²SCAN, PBEsol and RPBE the activation energy is lower along the boundary. They span 0.33 eV, or 20% of the largest.", "log10_rates": {"about": "The common logarithm of (kT/h) exp(−E/kT), per second, with that activation energy as E. The prefactor is assumed, and entropies and correlation are left out, so it may be off by a few powers of ten.", "at_100_C": {"easiest direction": {"r²SCAN": 7.4, "PBEsol": 7.4, "RPBE": 8.0, "spread": 0.6}, "perfect crystal": {"r²SCAN": -13.6, "PBEsol": -15.1, "RPBE": -9.9, "spread": 5.2}}, "at_400_C": {"easiest direction": {"r²SCAN": 10.1, "PBEsol": 10.1, "RPBE": 10.5, "spread": 0.4}, "perfect crystal": {"r²SCAN": -1.5, "PBEsol": -2.4, "RPBE": 0.5, "spread": 2.9}}}}, "structures": {"of": "the Cu interstitial, at the boundary, relaxed in r²SCAN", "cell_A": [[10.727, 0.0, 0.0], [0.0, 9.1162, 0.0], [0.0, 0.0, 24.288]], "boundary_at_z_A": 12.14, "symbols": "Cu Cu Cu Cu Cu Cu Cu Cu Cu Cu Cu Cu Cu Cu Cu Cu Cu Cu Cu Cu Cu Cu Cu Cu Cu Cu Cu Cu Cu Cu Cu Cu Cu Cu Cu Cu Cu Cu Cu Cu Cu Cu Cu Cu Cu Cu Cu Cu Cu Cu Cu Cu Cu Cu Cu Cu Cu Cu Cu Cu Cu Cu Cu Cu Cu Cu Cu Cu Cu Cu Cu Cu Cu Cu Cu Cu Cu Cu Cu Cu Cu Cu Cu Cu Cu Cu Cu Cu Cu Cu Cu Cu Cu Cu Cu Cu Cu Cu Cu Cu Cu Cu Cu Cu Cu Cu Cu Cu Cu Cu Cu Cu Cu Cu Cu Cu Cu Cu Cu Cu Cu Cu Cu Cu Cu Cu Cu Cu Cu Cu Cu Cu Cu Cu Cu Cu Cu Cu Cu Cu Cu Cu Cu Cu Cu Cu Cu Cu Cu Cu Cu Cu Cu Cu Cu Cu Cu Cu Cu Cu Cu Cu Cu Cu Cu Cu Cu Cu Cu Cu Cu Cu Cu Cu Cu Cu Cu Cu Cu Cu Cu Cu Cu Cu Cu Cu Cu Cu Cu Cu Cu Cu Cu Cu Cu Cu Cu Cu Cu Cu Cu Cu Cu Cu Cu", "lowest_form_A": [[2.68, 0.61, 0.0], [0.89, 7.96, 0.0], [2.68, 6.13, 0.0], [0.89, 4.29, 0.0], [2.68, 2.72, 1.16], [0.89, 0.92, 1.52], [2.68, 8.12, 1.77], [0.89, 6.4, 1.9], [0.89, 6.4, 22.39], [2.68, 8.12, 22.52], [0.89, 0.92, 22.77], [2.68, 2.72, 23.13], [6.26, 0.61, 0.0], [4.47, 7.96, 0.0], [6.26, 6.13, 0.0], [4.47, 4.29, 0.0], [6.26, 2.72, 1.16], [4.47, 0.92, 1.52], [6.26, 8.12, 1.77], [4.47, 6.4, 1.9], [4.47, 6.4, 22.39], [6.26, 8.12, 22.52], [4.47, 0.92, 22.77], [6.26, 2.72, 23.13], [9.83, 0.61, 0.0], [8.04, 7.96, 0.0], [9.83, 6.13, 0.0], [8.04, 4.29, 0.0], [9.83, 2.72, 1.16], [8.04, 0.92, 1.52], [9.83, 8.12, 1.77], [8.04, 6.4, 1.9], [8.04, 6.4, 22.39], [9.83, 8.12, 22.52], [8.04, 0.92, 22.77], [9.83, 2.72, 23.13], [2.68, 4.81, 2.23], [0.9, 3.08, 2.74], [2.68, 1.21, 3.15], [0.9, 8.51, 3.48], [2.68, 6.79, 3.8], [0.9, 5.12, 4.1], [2.68, 3.39, 4.43], [0.9, 1.59, 4.81], [2.68, 8.91, 5.21], [0.91, 7.15, 5.59], [2.68, 5.42, 5.93], [0.9, 3.7, 6.21], [2.68, 1.98, 6.52], [0.9, 0.2, 6.91], [2.69, 7.52, 7.34], [0.92, 5.73, 7.72], [2.68, 4.01, 8.06], [0.89, 2.33, 8.32], [2.69, 0.64, 8.59], [0.88, 7.9, 8.97], [2.7, 6.04, 9.52], [0.87, 4.28, 9.9], [2.69, 2.7, 10.23], [0.88, 0.99, 10.36], [2.69, 8.36, 10.5], [0.67, 6.37, 10.95], [0.92, 8.48, 12.14], [0.78, 2.9, 12.14], [2.69, 6.66, 12.12], [0.68, 6.34, 13.32], [2.69, 8.33, 13.79], [0.88, 0.97, 13.94], [2.69, 2.65, 14.12], [0.88, 4.26, 14.4], [2.68, 6.02, 14.76], [0.88, 7.88, 15.32], [2.69, 0.62, 15.71], [0.89, 2.31, 15.98], [2.69, 4.0, 16.25], [0.92, 5.72, 16.58], [2.69, 7.5, 16.95], [0.9, 0.19, 17.38], [2.69, 1.97, 17.77], [0.9, 3.69, 18.08], [2.69, 5.41, 18.36], [0.91, 7.15, 18.7], [2.68, 8.9, 19.08], [0.9, 1.58, 19.48], [2.68, 3.38, 19.86], [0.9, 5.11, 20.19], [2.68, 6.78, 20.48], [0.9, 8.51, 20.81], [2.68, 1.21, 21.14], [0.9, 3.08, 21.55], [2.68, 4.81, 22.06], [6.26, 4.81, 2.24], [4.47, 3.08, 2.74], [6.26, 1.22, 3.14], [4.46, 8.51, 3.48], [6.25, 6.78, 3.8], [4.46, 5.12, 4.1], [6.26, 3.38, 4.43], [4.47, 1.59, 4.81], [6.25, 8.92, 5.19], [4.46, 7.15, 5.59], [6.24, 5.42, 5.91], [4.47, 3.7, 6.21], [6.26, 1.96, 6.53], [4.47, 0.2, 6.91], [6.26, 7.53, 7.27], [4.46, 5.73, 7.72], [6.27, 3.98, 8.01], [4.48, 2.33, 8.32], [6.27, 0.6, 8.62], [4.5, 7.9, 8.97], [6.34, 6.04, 9.3], [4.5, 4.27, 9.89], [6.29, 2.68, 10.22], [4.5, 0.99, 10.36], [6.29, 8.22, 10.6], [4.72, 6.35, 10.96], [4.45, 8.48, 12.14], [6.28, 1.1, 12.15], [4.6, 2.9, 12.14], [6.38, 4.75, 12.16], [4.69, 6.35, 13.33], [6.28, 8.2, 13.69], [4.5, 0.97, 13.94], [6.29, 2.68, 14.07], [4.5, 4.26, 14.4], [6.33, 6.03, 14.98], [4.5, 7.88, 15.32], [6.27, 0.58, 15.67], [4.49, 2.31, 15.98], [6.27, 3.98, 16.28], [4.46, 5.72, 16.57], [6.26, 7.52, 17.01], [4.48, 0.19, 17.38], [6.26, 1.94, 17.76], [4.47, 3.69, 18.08], [6.24, 5.41, 18.38], [4.46, 7.15, 18.7], [6.26, 8.91, 19.1], [4.47, 1.58, 19.48], [6.26, 3.38, 19.86], [4.47, 5.11, 20.19], [6.25, 6.78, 20.49], [4.47, 8.51, 20.81], [6.26, 1.21, 21.14], [4.47, 3.08, 21.55], [6.26, 4.81, 22.05], [9.83, 4.81, 2.24], [8.05, 3.08, 2.74], [9.84, 1.22, 3.14], [8.05, 8.51, 3.48], [9.84, 6.79, 3.8], [8.05, 5.12, 4.11], [9.84, 3.38, 4.43], [8.05, 1.59, 4.8], [9.84, 8.92, 5.19], [8.05, 7.16, 5.56], [9.86, 5.42, 5.91], [8.05, 3.68, 6.19], [9.84, 1.96, 6.53], [8.05, 0.2, 6.9], [9.84, 7.53, 7.28], [8.05, 5.72, 7.61], [9.83, 3.99, 8.01], [8.05, 2.32, 8.31], [9.84, 0.6, 8.62], [8.05, 7.9, 8.94], [9.76, 6.04, 9.31], [8.05, 4.29, 9.89], [9.81, 2.69, 10.22], [8.05, 0.96, 10.35], [9.82, 8.22, 10.6], [8.04, 6.4, 10.98], [8.05, 8.49, 12.15], [9.83, 1.1, 12.15], [8.05, 2.89, 12.15], [9.73, 4.75, 12.12], [8.06, 6.39, 13.31], [9.82, 8.21, 13.69], [8.05, 0.95, 13.94], [9.82, 2.68, 14.07], [8.06, 4.29, 14.4], [9.78, 6.03, 14.98], [8.05, 7.89, 15.34], [9.84, 0.58, 15.67], [8.05, 2.31, 15.98], [9.84, 3.98, 16.28], [8.05, 5.71, 16.67], [9.84, 7.52, 17.01], [8.05, 0.19, 17.39], [9.84, 1.94, 17.76], [8.05, 3.68, 18.1], [9.85, 5.41, 18.38], [8.05, 7.15, 18.72], [9.84, 8.91, 19.1], [8.05, 1.58, 19.49], [9.84, 3.38, 19.86], [8.05, 5.11, 20.18], [9.84, 6.78, 20.49], [8.05, 8.51, 20.81], [9.84, 1.21, 21.14], [8.04, 3.08, 21.55], [9.83, 4.81, 22.05], [2.69, 1.19, 12.15], [2.69, 4.36, 12.27]], "top_of_the_easiest_route_A": [[2.68, 0.61, 0.0], [0.89, 7.96, 0.0], [2.68, 6.13, 0.0], [0.89, 4.29, 0.0], [2.68, 2.72, 1.16], [0.89, 0.92, 1.52], [2.68, 8.12, 1.77], [0.89, 6.4, 1.9], [0.89, 6.4, 22.39], [2.68, 8.12, 22.52], [0.89, 0.92, 22.77], [2.68, 2.72, 23.13], [6.26, 0.61, 0.0], [4.47, 7.96, 0.0], [6.26, 6.13, 0.0], [4.47, 4.29, 0.0], [6.26, 2.72, 1.16], [4.47, 0.92, 1.52], [6.26, 8.12, 1.77], [4.47, 6.4, 1.9], [4.47, 6.4, 22.39], [6.26, 8.12, 22.52], [4.47, 0.92, 22.77], [6.26, 2.72, 23.13], [9.83, 0.61, 0.0], [8.04, 7.96, 0.0], [9.83, 6.13, 0.0], [8.04, 4.29, 0.0], [9.83, 2.72, 1.16], [8.04, 0.92, 1.52], [9.83, 8.12, 1.77], [8.04, 6.4, 1.9], [8.04, 6.4, 22.39], [9.83, 8.12, 22.52], [8.04, 0.92, 22.77], [9.83, 2.72, 23.13], [2.68, 4.82, 2.23], [0.9, 3.1, 2.73], [2.68, 1.24, 3.14], [0.9, 8.54, 3.48], [2.68, 6.81, 3.81], [0.9, 5.14, 4.11], [2.68, 3.42, 4.43], [0.9, 1.63, 4.81], [2.68, 8.96, 5.2], [0.9, 7.2, 5.58], [2.69, 5.46, 5.92], [0.9, 3.74, 6.22], [2.68, 2.03, 6.53], [0.9, 0.27, 6.92], [2.68, 7.61, 7.29], [0.91, 5.78, 7.68], [2.69, 4.06, 8.07], [0.9, 2.45, 8.39], [2.68, 0.72, 8.6], [0.9, 7.93, 9.01], [2.73, 6.17, 9.3], [0.92, 4.58, 10.09], [2.65, 2.8, 10.31], [0.9, 1.04, 10.38], [2.74, 8.42, 10.48], [-0.26, 6.34, 11.47], [0.91, 8.42, 12.05], [0.88, 2.87, 12.23], [2.27, 6.41, 11.62], [0.89, 6.29, 13.49], [2.66, 8.12, 13.67], [0.9, 0.85, 13.94], [2.7, 2.53, 14.21], [0.9, 4.16, 14.52], [2.73, 5.95, 14.96], [0.9, 7.83, 15.37], [2.7, 0.48, 15.68], [0.89, 2.2, 16.02], [2.69, 3.91, 16.32], [0.9, 5.66, 16.63], [2.7, 7.45, 17.01], [0.89, 0.12, 17.41], [2.69, 1.88, 17.77], [0.89, 3.63, 18.1], [2.69, 5.37, 18.39], [0.89, 7.1, 18.72], [2.69, 8.86, 19.1], [0.89, 1.54, 19.48], [2.68, 3.34, 19.85], [0.89, 5.08, 20.19], [2.68, 6.76, 20.5], [0.89, 8.49, 20.81], [2.68, 1.19, 21.14], [0.89, 3.06, 21.55], [2.68, 4.8, 22.06], [6.26, 4.82, 2.24], [4.47, 3.1, 2.73], [6.26, 1.23, 3.14], [4.47, 8.54, 3.48], [6.26, 6.81, 3.8], [4.47, 5.14, 4.11], [6.26, 3.41, 4.43], [4.47, 1.63, 4.8], [6.26, 8.96, 5.19], [4.47, 7.2, 5.57], [6.26, 5.45, 5.9], [4.47, 3.73, 6.21], [6.26, 2.0, 6.53], [4.47, 0.27, 6.9], [6.26, 7.59, 7.26], [4.49, 5.78, 7.66], [6.27, 4.03, 8.02], [4.47, 2.38, 8.33], [6.27, 0.67, 8.63], [4.52, 7.98, 8.92], [6.3, 6.09, 9.31], [4.48, 4.33, 9.89], [6.27, 2.76, 10.26], [4.49, 1.06, 10.38], [6.28, 8.26, 10.6], [4.6, 6.44, 10.9], [4.44, 8.47, 12.13], [6.26, 1.08, 12.16], [4.56, 2.91, 12.18], [6.28, 4.81, 12.08], [4.42, 6.28, 13.24], [6.26, 8.09, 13.61], [4.49, 0.88, 13.95], [6.26, 2.61, 14.11], [4.5, 4.21, 14.47], [6.25, 5.96, 14.86], [4.48, 7.8, 15.29], [6.26, 0.48, 15.65], [4.49, 2.22, 16.0], [6.26, 3.93, 16.3], [4.5, 5.66, 16.64], [6.26, 7.45, 16.99], [4.48, 0.11, 17.38], [6.26, 1.88, 17.76], [4.48, 3.63, 18.1], [6.26, 5.37, 18.41], [4.48, 7.11, 18.73], [6.26, 8.86, 19.1], [4.47, 1.54, 19.48], [6.26, 3.34, 19.86], [4.47, 5.08, 20.2], [6.26, 6.76, 20.5], [4.47, 8.49, 20.82], [6.26, 1.19, 21.14], [4.47, 3.06, 21.55], [6.26, 4.8, 22.06], [9.83, 4.82, 2.23], [8.05, 3.1, 2.73], [9.84, 1.24, 3.14], [8.05, 8.54, 3.48], [9.84, 6.81, 3.81], [8.05, 5.14, 4.11], [9.84, 3.42, 4.43], [8.05, 1.63, 4.8], [9.85, 8.96, 5.19], [8.06, 7.2, 5.57], [9.85, 5.46, 5.92], [8.06, 3.72, 6.21], [9.85, 2.02, 6.53], [8.06, 0.27, 6.89], [9.85, 7.61, 7.27], [8.04, 5.77, 7.63], [9.85, 4.05, 8.05], [8.06, 2.38, 8.33], [9.85, 0.71, 8.61], [8.03, 7.98, 8.91], [9.8, 6.15, 9.25], [8.06, 4.33, 9.88], [9.89, 2.81, 10.31], [8.05, 1.06, 10.38], [9.78, 8.39, 10.51], [8.03, 6.44, 10.92], [8.08, 8.48, 12.14], [9.83, 1.13, 12.18], [7.98, 2.9, 12.19], [9.78, 4.47, 12.68], [8.09, 6.3, 13.26], [9.87, 8.11, 13.66], [8.04, 0.88, 13.95], [9.82, 2.54, 14.2], [8.02, 4.22, 14.47], [9.79, 5.96, 14.97], [8.04, 7.8, 15.29], [9.82, 0.48, 15.67], [8.03, 2.23, 16.0], [9.82, 3.91, 16.32], [8.01, 5.67, 16.64], [9.81, 7.45, 17.01], [8.04, 0.12, 17.38], [9.82, 1.88, 17.77], [8.04, 3.63, 18.1], [9.83, 5.37, 18.39], [8.04, 7.11, 18.73], [9.83, 8.86, 19.1], [8.04, 1.54, 19.48], [9.83, 3.34, 19.85], [8.05, 5.08, 20.2], [9.83, 6.76, 20.5], [8.04, 8.49, 20.82], [9.83, 1.19, 21.14], [8.04, 3.06, 21.55], [9.83, 4.8, 22.06], [2.69, 1.15, 12.18], [2.72, 4.41, 12.67]]}, "notes_on_the_results": {"doubts": ["For the Cu interstitial, at the boundary: its highest hop along [1-50] moves 5 atoms at once, by 10.2 Å in all, in a cell only 9.1 Å wide, so its barrier may depend on that width."]}, "run_times": ["search for forms and paths on the learned potential PET-MAD, 2 runs (203 to 205 atoms): 1,368 to 3,819 s each on 16 vCPUs (AMD EPYC).", "r²SCAN relaxations of forms, paths and saddles in the DFT code, 18 runs (203 to 205 atoms): 146 to 2,491 s each on 16 vCPUs (AMD EPYC, Intel Xeon).", "search for forms and paths on the learned potential PET-MAD, 11 runs (107 to 205 atoms): 2 to 1,938 s each on 8 vCPUs (AMD EPYC).", "r²SCAN single point, with a search for lower electronic states, in the DFT code, 27 runs (107 to 205 atoms): 30 to 51 s each on one H200.", "PBEsol stresses of the perfect crystal, for its lattice, in the DFT code (1 atoms): 4 s on 16 vCPUs (AMD EPYC).", "PBEsol single point, with a search for lower electronic states, in the DFT code, 7 runs (203 to 205 atoms): 26 to 31 s each on one H200.", "RPBE stresses of the perfect crystal, for its lattice, in the DFT code (1 atoms): 5 s on 16 vCPUs (AMD EPYC).", "RPBE single point, with a search for lower electronic states, in the DFT code, 7 runs (203 to 205 atoms): 28 to 33 s each on one H200.", "r²SCAN relaxations of forms, paths and saddles in the DFT code, 5 runs (107 to 109 atoms): 63 to 643 s each on 8 vCPUs (AMD EPYC).", "PBEsol single point, with a search for lower electronic states, in the DFT code, 5 runs (107 to 109 atoms): 311 to 353 s each on 8 vCPUs (AMD EPYC).", "RPBE single point, with a search for lower electronic states, in the DFT code, 5 runs (107 to 109 atoms): 325 to 378 s each on 8 vCPUs (AMD EPYC).", "r²SCAN single point, with a search for lower electronic states, in the DFT code (109 atoms): 38 s on one H100.", "r²SCAN single point, with a search for lower electronic states, in the DFT code (108 atoms): 371 s on 16 vCPUs (AMD EPYC)."]}